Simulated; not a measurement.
{"series": "Thermal ALD on Co(0001) with HI and then H2", "what_changes": "the metal's precursor", "about": "These values are gathered from the members' own records, and the series may have further members that aren't given here. A pair of members is compared in the methods that have both. The methods disagree on it if two put it in opposite orders, each by more than any stated margin, and it's otherwise too close to tell if one is within that margin. Signs are counted likewise. A percentage is null where the mean size is within the margin. Agreement between methods doesn't show that they're right.", "quantities": [{"quantity": "the lowest temperature at which the film grows, limited or not, in K", "methods_and_checks": ["Our own mean-field simulations of thermal ALD on one face of the film, every 25 °C from 50 to 650 °C, with rate constants from plane-wave DFT: rev-vdW-DF2's structures and vibrations, and each functional's single points. Doses are 10 Pa of the precursor for 2 s and 100 Pa of each co-reactant for 10 s. optB88-vdW is close kin to rev-vdW-DF2, and RPBE has no dispersion, which can give a molecule a false barrier to landing. The model has only the film's own surface and buries free carbon only where a quantity says so, so it can miss the decomposition that ends a real window. It assumes that by-products never return, so that an uphill cycle can run, that a dose of Si or B limits itself, and that just one layer of a compound film can react in a cycle, and mixes freely. It also assumes that H and a co-reactant's own species don't crowd the precursor's, though in DFT's layers they do. Many windows rest on that, so a note gives rev-vdW-DF2's value with shared crowding where it differs. Each cycle has its own list of steps, whose choice can change a carbon-bearing precursor's growth hundreds of times, and decide whether there is any. A full layer can jam, since a step's products need their whole size in it, which can give a false lack of growth. Growth can be very sensitive to those sizes: making one residue 7% smaller cut one cycle's a hundredfold, and giving fragments that differ only in H their own sizes, in place of one, moved some onsets by over 200 K, in several functionals alike. Growth counts as the film's where it's near its composition, the precursor doesn't go on depositing with its residues, and no one foreign solid stays favoured, with over one atom a nm² of its foreign elements on the face, through all the doses (in unlimited growth, the precursor's) of the last cycle, or of most of the last ones where they swing. One usually is after some dose, so a real film may be impure. Growth doesn't count as self-limited where a longer dose of the precursor, or of a co-reactant with Al or Zn, was found to raise the deposit steeply, to several layers. All four functionals put every checked deposition from a halide, a carbonyl or RuO4 too far uphill, by about half of its enthalpy's mean size, so a lack of growth, or etching, may be false even where they agree. This model missed our pass mark against published processes (70% of each outcome right, and temperatures within 50 K, better than guessing their median and 75% in order). So did an earlier version, whose cases guided its changes. It ran at its own doses, on flat faces, and is fitted to no case, but wasn't built blind to any. Growth counted, self-limited or not, at any temperature that the paper tried, unless one foreign solid stayed favoured. The figures are rev-vdW-DF2's. Its new cases are too few for a pass. Of 6 processes that grew the metal, it grew it in 3, but all of those are just old cases with one more dose. In 6 that grew an oxide or a nitride, it grew no metal, but nothing else either. For 7 precursors, its temperatures of decomposition were a mean 219 K from the published ones (42% of the absolute temperature; +162 K with its sign), or 120 K (23%; +40 K) if their carbon can become graphite, against 85 K for guessing their median. Many of the published ones are only upper bounds, and one is disputed. On the old cases, which are no test of the changes, it grew the metal in 19 of the 24 that did (RPBE in 4, and rev-vdW-DF2 in 2 if every adsorbate crowds every other), and wrongly in 3 of the 11 that didn't. It was off by 78 K (16%; +58 K) in 18 lowest reported temperatures of growth, against 47 K for guessing, and by 267 K (50%; +255 K) in 8 of decomposition, or 126 K (24%; +37 K) with graphite, against 86 K. Temperatures outside 50 to 650 °C count as those ends, and without graphite 9 of the 15 precursors didn't decompose below 650 °C. Most of the processes that grew the metal burn the ligands of Ru, Rh or Ir, and none confirms the model's growth from a chloride, or of a silicide or an aluminide. The model also missed our pass mark on published processes for Co, Cu, Ni, Pt, W and four nitrides, with no silicide or aluminide among them. They were listed beforehand, but the model was then changed after runs on closely related cycles, and a few weren't calculated. In rev-vdW-DF2 it grew the metal in 13 of 15 that did (7 if every adsorbate crowds every other, and 4 in RPBE), though two of those were only a Cu precursor's own decomposition. The count stayed at 13 until more of nitrogen's steps were added, which made it 14, but that came after these results had been seen, so the gain is no test. It grew the metal in just 2 of 12 more that had been set aside as poorer tests. It grew a conducting nitride in 2 of 10 that did, and only from 450 °C. Of 28 that gave an oxide, another nitride or nothing, it wrongly grew the conductor in 11 (4 with that crowding), and nothing in 14. With O₂ or O₃ as the only co-reactant, all 12 processes of Co, Cu, Ni and W really gave oxides, but it gave the metal in 7. It was off by a mean 122 K (23% of the absolute temperature; +89 K with its sign) in 11 lowest reported temperatures of growth, most of all on the nitrides, against 79 K for guessing their median. In 11 temperatures of decomposition, many only bounds and none on Cu or Ni, it was off by 264 K (51%; +264 K), or 135 K (26%; +84 K) with graphite, against 66 K. Those figures count as 650 °C the 2 that didn't grow below that, and the 7 that didn't decompose (1 with graphite)."], "members": [{"member": "Co(CH2CHCH2)(CO)3", "note": "None up to 923 K in r²SCAN+rVV10. The cycles already deposit from 373 K in rev-vdW-DF2 (solid C), 348 K in r²SCAN+rVV10 (solid C), 373 K in optB88-vdW (solid C) and 448 K in RPBE (solid C), and only the favouring of that solid keeps this from counting. How much of it would form wasn't calculated. At 350 °C rev-vdW-DF2 favours solid C after Co(CH2CHCH2)(CO)3, by 1.08 eV an atom; and C after HI, by 0.87 eV an atom. The model keeps such atoms on top, for another dose to remove, so a real film may be less pure, or that solid. With no Hubbard U, rev-vdW-DF2 forms CoO from its elements with a static energy of -1.58 eV, 32% less in size than r²SCAN+rVV10's -2.33, so it may miss an oxide. The precursor's carbon has no sink in the model's main runs, so any that stays shuts the face, and limits the growth by assumption. A lack of deposition by the precursor alone, or a window's upper end, is therefore no sign that it's stable. In the other limit, if its carbon can also become graphite with no barrier, which may be too easy, the precursor alone first goes on depositing at 100 °C in rev-vdW-DF2. Only bare C atoms and chains become graphite, so any other fragments can jam the face, and delay that by over 100 K. Near or below the simulated amounts of C*, DFT's layers rebuild the face or react, so their saturation is unsure, and a real face may go on reacting.", "rev-vdW-DF2": 573.0, "optB88-vdW": 523.0, "RPBE": 523.0}, {"member": "Co(CO)3(NO)", "note": "None up to 923 K in optB88-vdW. In optB88-vdW it may lie at a temperature above 673 K whose equations couldn't be integrated. With shared crowding, 923 K. How much of it would form wasn't calculated. The model keeps such atoms on top, for another dose to remove, so a real film may be less pure, or that solid. With no Hubbard U, rev-vdW-DF2 forms CoO from its elements with a static energy of -1.58 eV, 32% less in size than r²SCAN+rVV10's -2.33, so it may miss an oxide. The precursor's carbon has no sink in the model's main runs, so any that stays shuts the face, and limits the growth by assumption. A lack of deposition by the precursor alone, or a window's upper end, is therefore no sign that it's stable. Only bare C atoms and chains become graphite, so any other fragments can jam the face, and delay that by over 100 K. Growth counts as self-limited at 250 °C in rev-vdW-DF2, though it's unlimited at a lower temperature. Only thresholds tell the two apart, so it may still rise in step with the dose. Up to 400 °C the film is etched as CoI2 in only some functionals (275 to 400 °C in RPBE), so that may be their error.", "rev-vdW-DF2": 523.0, "r²SCAN+rVV10": 773.0, "RPBE": 498.0}, {"member": "Co(EtCp)2", "note": "None up to 923 K in r²SCAN+rVV10 and RPBE. With shared crowding, none. How much of it would form wasn't calculated. At 350 °C rev-vdW-DF2 favours solid C after Co(EtCp)2, by 0.90 eV an atom; and C after HI, by 0.70 eV an atom. The model keeps such atoms on top, for another dose to remove, so a real film may be less pure, or that solid. The precursor's carbon has no sink in the model's main runs, so any that stays shuts the face, and limits the growth by assumption. A lack of deposition by the precursor alone, or a window's upper end, is therefore no sign that it's stable. In the other limit, if its carbon can also become graphite with no barrier, which may be too easy, the precursor alone first goes on depositing at 200 °C in rev-vdW-DF2. Only bare C atoms and chains become graphite, so any other fragments can jam the face, and delay that by over 100 K. Up to 400 °C the film is etched as CoI2 in only some functionals (350 to 400 °C in r²SCAN+rVV10; 250 to 400 °C in RPBE), so that may be their error. Near or below the simulated amounts of C*, DFT's layers rebuild the face or react, so their saturation is unsure, and a real face may go on reacting.", "rev-vdW-DF2": 573.0, "optB88-vdW": 548.0}, {"member": "Co(Me-amd)2", "note": "None up to 923 K in RPBE. With shared crowding, 698 K. The cycles already deposit from 498 K in rev-vdW-DF2 (solid C) and 548 K in optB88-vdW (solid C), and only the favouring of that solid keeps this from counting. How much of it would form wasn't calculated. At 350 °C rev-vdW-DF2 favours solid C after Co(Me-amd)2, by 0.81 eV an atom; and C after HI, by 0.83 eV an atom. The model keeps such atoms on top, for another dose to remove, so a real film may be less pure, or that solid. The precursor's carbon has no sink in the model's main runs, so any that stays shuts the face, and limits the growth by assumption. A lack of deposition by the precursor alone, or a window's upper end, is therefore no sign that it's stable. In the other limit, if its carbon can also become graphite with no barrier, which may be too easy, the precursor alone first goes on depositing at 250 °C in rev-vdW-DF2. Only bare C atoms and chains become graphite, so any other fragments can jam the face, and delay that by over 100 K. Each functional takes free Co(Me-amd)2 at its own lowest spin, with 1 unpaired electron in rev-vdW-DF2, but 3 in r²SCAN+rVV10. On the face they all began from rev-vdW-DF2's spin, so one that favours another may bind it too weakly, by up to several tenths of an eV. Up to 400 °C the film is etched as CoI2 in only some functionals (350 to 400 °C in r²SCAN+rVV10; 250 to 400 °C in RPBE), so that may be their error. Near or below the simulated amounts of C*, DFT's layers rebuild the face or react, so their saturation is unsure, and a real face may go on reacting.", "rev-vdW-DF2": 573.0, "r²SCAN+rVV10": 548.0, "optB88-vdW": 573.0}, {"member": "Co(acac)2", "note": "None up to 923 K in RPBE. With shared crowding, 723 K. The cycles already deposit from 423 K in rev-vdW-DF2 (solid C), 448 K in r²SCAN+rVV10 (solid C) and 423 K in optB88-vdW (solid C), and only the favouring of that solid keeps this from counting. How much of it would form wasn't calculated. At 350 °C rev-vdW-DF2 favours solid C after Co(acac)2, by 0.82 eV an atom; and C after HI, by 0.76 eV an atom. The model keeps such atoms on top, for another dose to remove, so a real film may be less pure, or that solid. With no Hubbard U, rev-vdW-DF2 forms CoO from its elements with a static energy of -1.58 eV, 32% less in size than r²SCAN+rVV10's -2.33, so it may miss an oxide. The precursor's carbon has no sink in the model's main runs, so any that stays shuts the face, and limits the growth by assumption. A lack of deposition by the precursor alone, or a window's upper end, is therefore no sign that it's stable. In the other limit, if its carbon can also become graphite with no barrier, which may be too easy, the precursor alone first goes on depositing at 150 °C in rev-vdW-DF2. Only bare C atoms and chains become graphite, so any other fragments can jam the face, and delay that by over 100 K. Each functional takes free Co(acac)2 at its own lowest spin, with 1 unpaired electron in rev-vdW-DF2, but 3 in r²SCAN+rVV10. On the face they all began from rev-vdW-DF2's spin, so one that favours another may bind it too weakly, by up to several tenths of an eV. Up to 400 °C the film is etched as CoI2 in only some functionals (350 to 400 °C in r²SCAN+rVV10; 250 to 400 °C in RPBE), so that may be their error. Near or below the simulated amounts of C*, DFT's layers rebuild the face or react, so their saturation is unsure, and a real face may go on reacting.", "rev-vdW-DF2": 573.0, "r²SCAN+rVV10": 598.0, "optB88-vdW": 523.0}, {"member": "Co(acac)3", "note": "None up to 923 K in r²SCAN+rVV10 and RPBE. With shared crowding, 823 K. The cycles already deposit from 448 K in rev-vdW-DF2 (solid C), 448 K in r²SCAN+rVV10 (solid C) and 423 K in optB88-vdW (solid C), and only the favouring of that solid keeps this from counting. How much of it would form wasn't calculated. At 350 °C rev-vdW-DF2 favours solid C after Co(acac)3, by 0.74 eV an atom; and C after HI, by 0.73 eV an atom. The model keeps such atoms on top, for another dose to remove, so a real film may be less pure, or that solid. With no Hubbard U, rev-vdW-DF2 forms CoO from its elements with a static energy of -1.58 eV, 32% less in size than r²SCAN+rVV10's -2.33, so it may miss an oxide. As the precursor lands, a ligand already lets go of much of its hold on the metal, so its binding includes that, and its first barriers aren't those of the whole molecule. Whether a search finds such a form is partly chance, and can make similar precursors' binding differ by over 2 eV. The precursor's carbon has no sink in the model's main runs, so any that stays shuts the face, and limits the growth by assumption. A lack of deposition by the precursor alone, or a window's upper end, is therefore no sign that it's stable. In the other limit, if its carbon can also become graphite with no barrier, which may be too easy, the precursor alone first goes on depositing at 175 °C in rev-vdW-DF2. Only bare C atoms and chains become graphite, so any other fragments can jam the face, and delay that by over 100 K. At 250 °C in r²SCAN+rVV10 the cycles don't settle, but swing, and their mean is given. Such swings need the model's uniform layer, and may not be real. Up to 400 °C the film is etched as CoI2 in only some functionals (350 to 400 °C in r²SCAN+rVV10; 250 to 400 °C in RPBE), so that may be their error. Near or below the simulated amounts of C*, DFT's layers rebuild the face or react, so their saturation is unsure, and a real face may go on reacting.", "rev-vdW-DF2": 573.0, "optB88-vdW": 523.0}, {"member": "Co(iPr-amd)2", "note": "None up to 923 K in RPBE. With shared crowding, 848 K. The cycles already deposit from 423 K in r²SCAN+rVV10 (solid C), and only the favouring of that solid keeps this from counting. How much of it would form wasn't calculated. At 325 °C rev-vdW-DF2 favours solid C after Co(iPr-amd)2, by 0.70 eV an atom; and C after HI, by 0.58 eV an atom. The model keeps such atoms on top, for another dose to remove, so a real film may be less pure, or that solid. As the precursor lands, a ligand already lets go of much of its hold on the metal, so its binding includes that, and its first barriers aren't those of the whole molecule. Whether a search finds such a form is partly chance, and can make similar precursors' binding differ by over 2 eV. The precursor's carbon has no sink in the model's main runs, so any that stays shuts the face, and limits the growth by assumption. A lack of deposition by the precursor alone, or a window's upper end, is therefore no sign that it's stable. Only bare C atoms and chains become graphite, so any other fragments can jam the face, and delay that by over 100 K. Each functional takes free Co(iPr-amd)2 at its own lowest spin, with 1 unpaired electron in rev-vdW-DF2, but 3 in r²SCAN+rVV10 and 3 in RPBE. On the face they all began from rev-vdW-DF2's spin, so one that favours another may bind it too weakly, by up to several tenths of an eV. Up to 400 °C the film is etched as CoI2 in only some functionals (350 to 400 °C in r²SCAN+rVV10; 250 to 400 °C in RPBE), so that may be their error. Near or below the simulated amounts of C*, DFT's layers rebuild the face or react, so their saturation is unsure, and a real face may go on reacting.", "rev-vdW-DF2": 523.0, "r²SCAN+rVV10": 573.0, "optB88-vdW": 523.0}, {"member": "Co(tmeda)Cl2", "note": "None up to 923 K in RPBE. With shared crowding, 748 K. How much of it would form wasn't calculated. The precursor's carbon has no sink in the model's main runs, so any that stays shuts the face, and limits the growth by assumption. A lack of deposition by the precursor alone, or a window's upper end, is therefore no sign that it's stable. In the other limit, if its carbon can also become graphite with no barrier, which may be too easy, the precursor alone still stops up to 650 °C in rev-vdW-DF2. Other residues, or fragments that don't reach bare C, can still shut the face, so that is no sign of stability either.", "rev-vdW-DF2": 448.0, "r²SCAN+rVV10": 498.0}, {"member": "Co2(CO)8", "note": "Perhaps lower in rev-vdW-DF2, r²SCAN+rVV10, optB88-vdW and RPBE. With no Hubbard U, rev-vdW-DF2 forms CoO from its elements with a static energy of -1.58 eV, 32% less in size than r²SCAN+rVV10's -2.33, so it may miss an oxide. The precursor's carbon has no sink in the model's main runs, so any that stays shuts the face, and limits the growth by assumption. A lack of deposition by the precursor alone, or a window's upper end, is therefore no sign that it's stable. In the other limit, if its carbon can also become graphite with no barrier, which may be too easy, the precursor alone first goes on depositing at 50 °C in rev-vdW-DF2. Only bare C atoms and chains become graphite, so any other fragments can jam the face, and delay that by over 100 K.", "rev-vdW-DF2": 323.0, "r²SCAN+rVV10": 323.0, "optB88-vdW": 323.0, "RPBE": 323.0}, {"member": "CoCl2", "note": "Perhaps lower in rev-vdW-DF2, r²SCAN+rVV10, optB88-vdW and RPBE. For this halide the functionals may err downhill. rev-vdW-DF2's enthalpy of 1/2 [CoCl2]2(g) → Co(s) + Cl2(g) at 25 °C is 0.99 eV, 40% under ωB97M-V's 1.66 (which uses the metal's measured sublimation), and optB88-vdW's is near it. So their growth, above all by the precursor alone, may be false or begin too cold. The model doesn't let it, so any growth there may be false.", "rev-vdW-DF2": 323.0, "r²SCAN+rVV10": 323.0, "optB88-vdW": 323.0, "RPBE": 323.0}, {"member": "CoCp(CO)2", "note": "None up to 923 K in RPBE. With shared crowding, 573 K. The cycles already deposit from 373 K in rev-vdW-DF2 (solid C) and 348 K in r²SCAN+rVV10 (solid C), and only the favouring of that solid keeps this from counting. How much of it would form wasn't calculated. The model keeps such atoms on top, for another dose to remove, so a real film may be less pure, or that solid. With no Hubbard U, rev-vdW-DF2 forms CoO from its elements with a static energy of -1.58 eV, 32% less in size than r²SCAN+rVV10's -2.33, so it may miss an oxide. The precursor's carbon has no sink in the model's main runs, so any that stays shuts the face, and limits the growth by assumption. A lack of deposition by the precursor alone, or a window's upper end, is therefore no sign that it's stable. Only bare C atoms and chains become graphite, so any other fragments can jam the face, and delay that by over 100 K. Near or below the simulated amounts of C*, DFT's layers rebuild the face or react, so their saturation is unsure, and a real face may go on reacting.", "rev-vdW-DF2": 598.0, "r²SCAN+rVV10": 423.0, "optB88-vdW": 348.0}, {"member": "CoCp2", "note": "None up to 923 K in RPBE. With shared crowding, 623 K. How much of it would form wasn't calculated. The model keeps such atoms on top, for another dose to remove, so a real film may be less pure, or that solid. The precursor's carbon has no sink in the model's main runs, so any that stays shuts the face, and limits the growth by assumption. A lack of deposition by the precursor alone, or a window's upper end, is therefore no sign that it's stable. In the other limit, if its carbon can also become graphite with no barrier, which may be too easy, the precursor alone first goes on depositing at 200 °C in rev-vdW-DF2. Only bare C atoms and chains become graphite, so any other fragments can jam the face, and delay that by over 100 K. Up to 400 °C the film is etched as CoI2 in only some functionals (350 to 400 °C in r²SCAN+rVV10; 250 to 400 °C in RPBE), so that may be their error. Near or below the simulated amounts of C*, DFT's layers rebuild the face or react, so their saturation is unsure, and a real face may go on reacting.", "rev-vdW-DF2": 598.0, "r²SCAN+rVV10": 423.0, "optB88-vdW": 623.0}, {"member": "CoH(PF3)4", "note": "None up to 923 K in rev-vdW-DF2, r²SCAN+rVV10, optB88-vdW and RPBE. The cycles already deposit from 348 K in rev-vdW-DF2 (solid Co2P), 498 K in r²SCAN+rVV10 (solid Co2P) and 323 K in optB88-vdW (solid Co2P), and only the favouring of that solid keeps this from counting. How much of it would form wasn't calculated. Growth counts as self-limited at 500 to 525 °C in rev-vdW-DF2, though it's unlimited at a lower temperature. Only thresholds tell the two apart, so it may still rise in step with the dose. Up to 400 °C the film is etched as CoI2 in only some functionals (350 to 400 °C in r²SCAN+rVV10; 250 to 400 °C in RPBE), so that may be their error."}]}, {"quantity": "the lowest temperature at which the precursor by itself goes on depositing its metal, or a carbide, nitride, oxide or phosphide of it, in K", "methods_and_checks": ["Our own mean-field simulations of thermal ALD on one face of the film, every 25 °C from 50 to 650 °C, with rate constants from plane-wave DFT: rev-vdW-DF2's structures and vibrations, and each functional's single points. Doses are 10 Pa of the precursor for 2 s and 100 Pa of each co-reactant for 10 s. optB88-vdW is close kin to rev-vdW-DF2, and RPBE has no dispersion, which can give a molecule a false barrier to landing. The model has only the film's own surface and buries free carbon only where a quantity says so, so it can miss the decomposition that ends a real window. It assumes that by-products never return, so that an uphill cycle can run, that a dose of Si or B limits itself, and that just one layer of a compound film can react in a cycle, and mixes freely. It also assumes that H and a co-reactant's own species don't crowd the precursor's, though in DFT's layers they do. Many windows rest on that, so a note gives rev-vdW-DF2's value with shared crowding where it differs. Each cycle has its own list of steps, whose choice can change a carbon-bearing precursor's growth hundreds of times, and decide whether there is any. A full layer can jam, since a step's products need their whole size in it, which can give a false lack of growth. Growth can be very sensitive to those sizes: making one residue 7% smaller cut one cycle's a hundredfold, and giving fragments that differ only in H their own sizes, in place of one, moved some onsets by over 200 K, in several functionals alike. Growth counts as the film's where it's near its composition, the precursor doesn't go on depositing with its residues, and no one foreign solid stays favoured, with over one atom a nm² of its foreign elements on the face, through all the doses (in unlimited growth, the precursor's) of the last cycle, or of most of the last ones where they swing. One usually is after some dose, so a real film may be impure. Growth doesn't count as self-limited where a longer dose of the precursor, or of a co-reactant with Al or Zn, was found to raise the deposit steeply, to several layers. All four functionals put every checked deposition from a halide, a carbonyl or RuO4 too far uphill, by about half of its enthalpy's mean size, so a lack of growth, or etching, may be false even where they agree. This model missed our pass mark against published processes (70% of each outcome right, and temperatures within 50 K, better than guessing their median and 75% in order). So did an earlier version, whose cases guided its changes. It ran at its own doses, on flat faces, and is fitted to no case, but wasn't built blind to any. Growth counted, self-limited or not, at any temperature that the paper tried, unless one foreign solid stayed favoured. The figures are rev-vdW-DF2's. Its new cases are too few for a pass. Of 6 processes that grew the metal, it grew it in 3, but all of those are just old cases with one more dose. In 6 that grew an oxide or a nitride, it grew no metal, but nothing else either. For 7 precursors, its temperatures of decomposition were a mean 219 K from the published ones (42% of the absolute temperature; +162 K with its sign), or 120 K (23%; +40 K) if their carbon can become graphite, against 85 K for guessing their median. Many of the published ones are only upper bounds, and one is disputed. On the old cases, which are no test of the changes, it grew the metal in 19 of the 24 that did (RPBE in 4, and rev-vdW-DF2 in 2 if every adsorbate crowds every other), and wrongly in 3 of the 11 that didn't. It was off by 78 K (16%; +58 K) in 18 lowest reported temperatures of growth, against 47 K for guessing, and by 267 K (50%; +255 K) in 8 of decomposition, or 126 K (24%; +37 K) with graphite, against 86 K. Temperatures outside 50 to 650 °C count as those ends, and without graphite 9 of the 15 precursors didn't decompose below 650 °C. Most of the processes that grew the metal burn the ligands of Ru, Rh or Ir, and none confirms the model's growth from a chloride, or of a silicide or an aluminide. The model also missed our pass mark on published processes for Co, Cu, Ni, Pt, W and four nitrides, with no silicide or aluminide among them. They were listed beforehand, but the model was then changed after runs on closely related cycles, and a few weren't calculated. In rev-vdW-DF2 it grew the metal in 13 of 15 that did (7 if every adsorbate crowds every other, and 4 in RPBE), though two of those were only a Cu precursor's own decomposition. The count stayed at 13 until more of nitrogen's steps were added, which made it 14, but that came after these results had been seen, so the gain is no test. It grew the metal in just 2 of 12 more that had been set aside as poorer tests. It grew a conducting nitride in 2 of 10 that did, and only from 450 °C. Of 28 that gave an oxide, another nitride or nothing, it wrongly grew the conductor in 11 (4 with that crowding), and nothing in 14. With O₂ or O₃ as the only co-reactant, all 12 processes of Co, Cu, Ni and W really gave oxides, but it gave the metal in 7. It was off by a mean 122 K (23% of the absolute temperature; +89 K with its sign) in 11 lowest reported temperatures of growth, most of all on the nitrides, against 79 K for guessing their median. In 11 temperatures of decomposition, many only bounds and none on Cu or Ni, it was off by 264 K (51%; +264 K), or 135 K (26%; +84 K) with graphite, against 66 K. Those figures count as 650 °C the 2 that didn't grow below that, and the 7 that didn't decompose (1 with graphite)."], "members": [{"member": "Co(CH2CHCH2)(CO)3", "note": "No temperature can be given in rev-vdW-DF2, optB88-vdW and RPBE. With shared crowding, 748 K. With no Hubbard U, rev-vdW-DF2 forms CoO from its elements with a static energy of -1.58 eV, 32% less in size than r²SCAN+rVV10's -2.33, so it may miss an oxide. The precursor's carbon has no sink in the model's main runs, so any that stays shuts the face, and limits the growth by assumption. A lack of deposition by the precursor alone, or a window's upper end, is therefore no sign that it's stable. In the other limit, if its carbon can also become graphite with no barrier, which may be too easy, the precursor alone first goes on depositing at 100 °C in rev-vdW-DF2. Only bare C atoms and chains become graphite, so any other fragments can jam the face, and delay that by over 100 K. Near or below the simulated amounts of C*, DFT's layers rebuild the face or react, so their saturation is unsure, and a real face may go on reacting."}, {"member": "Co(CO)3(NO)", "note": "No temperature can be given in RPBE. With no Hubbard U, rev-vdW-DF2 forms CoO from its elements with a static energy of -1.58 eV, 32% less in size than r²SCAN+rVV10's -2.33, so it may miss an oxide. The precursor's carbon has no sink in the model's main runs, so any that stays shuts the face, and limits the growth by assumption. A lack of deposition by the precursor alone, or a window's upper end, is therefore no sign that it's stable. Only bare C atoms and chains become graphite, so any other fragments can jam the face, and delay that by over 100 K.", "rev-vdW-DF2": 498.0, "r²SCAN+rVV10": 448.0, "optB88-vdW": 498.0}, {"member": "Co(EtCp)2", "note": "No temperature can be given in rev-vdW-DF2, r²SCAN+rVV10, optB88-vdW and RPBE. The precursor's carbon has no sink in the model's main runs, so any that stays shuts the face, and limits the growth by assumption. A lack of deposition by the precursor alone, or a window's upper end, is therefore no sign that it's stable. In the other limit, if its carbon can also become graphite with no barrier, which may be too easy, the precursor alone first goes on depositing at 200 °C in rev-vdW-DF2. Only bare C atoms and chains become graphite, so any other fragments can jam the face, and delay that by over 100 K. Near or below the simulated amounts of C*, DFT's layers rebuild the face or react, so their saturation is unsure, and a real face may go on reacting."}, {"member": "Co(Me-amd)2", "note": "No temperature can be given in rev-vdW-DF2, r²SCAN+rVV10, optB88-vdW and RPBE. The precursor's carbon has no sink in the model's main runs, so any that stays shuts the face, and limits the growth by assumption. A lack of deposition by the precursor alone, or a window's upper end, is therefore no sign that it's stable. In the other limit, if its carbon can also become graphite with no barrier, which may be too easy, the precursor alone first goes on depositing at 250 °C in rev-vdW-DF2. Only bare C atoms and chains become graphite, so any other fragments can jam the face, and delay that by over 100 K. Each functional takes free Co(Me-amd)2 at its own lowest spin, with 1 unpaired electron in rev-vdW-DF2, but 3 in r²SCAN+rVV10. On the face they all began from rev-vdW-DF2's spin, so one that favours another may bind it too weakly, by up to several tenths of an eV. Near or below the simulated amounts of C*, DFT's layers rebuild the face or react, so their saturation is unsure, and a real face may go on reacting."}, {"member": "Co(acac)2", "note": "No temperature can be given in rev-vdW-DF2, r²SCAN+rVV10, optB88-vdW and RPBE. With no Hubbard U, rev-vdW-DF2 forms CoO from its elements with a static energy of -1.58 eV, 32% less in size than r²SCAN+rVV10's -2.33, so it may miss an oxide. The precursor's carbon has no sink in the model's main runs, so any that stays shuts the face, and limits the growth by assumption. A lack of deposition by the precursor alone, or a window's upper end, is therefore no sign that it's stable. In the other limit, if its carbon can also become graphite with no barrier, which may be too easy, the precursor alone first goes on depositing at 150 °C in rev-vdW-DF2. Only bare C atoms and chains become graphite, so any other fragments can jam the face, and delay that by over 100 K. Each functional takes free Co(acac)2 at its own lowest spin, with 1 unpaired electron in rev-vdW-DF2, but 3 in r²SCAN+rVV10. On the face they all began from rev-vdW-DF2's spin, so one that favours another may bind it too weakly, by up to several tenths of an eV. Near or below the simulated amounts of C*, DFT's layers rebuild the face or react, so their saturation is unsure, and a real face may go on reacting."}, {"member": "Co(acac)3", "note": "No temperature can be given in rev-vdW-DF2, r²SCAN+rVV10, optB88-vdW and RPBE. With no Hubbard U, rev-vdW-DF2 forms CoO from its elements with a static energy of -1.58 eV, 32% less in size than r²SCAN+rVV10's -2.33, so it may miss an oxide. As the precursor lands, a ligand already lets go of much of its hold on the metal, so its binding includes that, and its first barriers aren't those of the whole molecule. Whether a search finds such a form is partly chance, and can make similar precursors' binding differ by over 2 eV. The precursor's carbon has no sink in the model's main runs, so any that stays shuts the face, and limits the growth by assumption. A lack of deposition by the precursor alone, or a window's upper end, is therefore no sign that it's stable. In the other limit, if its carbon can also become graphite with no barrier, which may be too easy, the precursor alone first goes on depositing at 175 °C in rev-vdW-DF2. Only bare C atoms and chains become graphite, so any other fragments can jam the face, and delay that by over 100 K. Near or below the simulated amounts of C*, DFT's layers rebuild the face or react, so their saturation is unsure, and a real face may go on reacting."}, {"member": "Co(iPr-amd)2", "note": "No temperature can be given in rev-vdW-DF2, r²SCAN+rVV10, optB88-vdW and RPBE. As the precursor lands, a ligand already lets go of much of its hold on the metal, so its binding includes that, and its first barriers aren't those of the whole molecule. Whether a search finds such a form is partly chance, and can make similar precursors' binding differ by over 2 eV. The precursor's carbon has no sink in the model's main runs, so any that stays shuts the face, and limits the growth by assumption. A lack of deposition by the precursor alone, or a window's upper end, is therefore no sign that it's stable. Only bare C atoms and chains become graphite, so any other fragments can jam the face, and delay that by over 100 K. Each functional takes free Co(iPr-amd)2 at its own lowest spin, with 1 unpaired electron in rev-vdW-DF2, but 3 in r²SCAN+rVV10 and 3 in RPBE. On the face they all began from rev-vdW-DF2's spin, so one that favours another may bind it too weakly, by up to several tenths of an eV. Near or below the simulated amounts of C*, DFT's layers rebuild the face or react, so their saturation is unsure, and a real face may go on reacting."}, {"member": "Co(tmeda)Cl2", "note": "No temperature can be given in rev-vdW-DF2, r²SCAN+rVV10, optB88-vdW and RPBE. The precursor's carbon has no sink in the model's main runs, so any that stays shuts the face, and limits the growth by assumption. A lack of deposition by the precursor alone, or a window's upper end, is therefore no sign that it's stable. In the other limit, if its carbon can also become graphite with no barrier, which may be too easy, the precursor alone still stops up to 650 °C in rev-vdW-DF2. Other residues, or fragments that don't reach bare C, can still shut the face, so that is no sign of stability either."}, {"member": "Co2(CO)8", "note": "Perhaps lower in rev-vdW-DF2, r²SCAN+rVV10, optB88-vdW and RPBE. With no Hubbard U, rev-vdW-DF2 forms CoO from its elements with a static energy of -1.58 eV, 32% less in size than r²SCAN+rVV10's -2.33, so it may miss an oxide. The precursor's carbon has no sink in the model's main runs, so any that stays shuts the face, and limits the growth by assumption. A lack of deposition by the precursor alone, or a window's upper end, is therefore no sign that it's stable. In the other limit, if its carbon can also become graphite with no barrier, which may be too easy, the precursor alone first goes on depositing at 50 °C in rev-vdW-DF2. Only bare C atoms and chains become graphite, so any other fragments can jam the face, and delay that by over 100 K.", "rev-vdW-DF2": 323.0, "r²SCAN+rVV10": 323.0, "optB88-vdW": 323.0, "RPBE": 323.0}, {"member": "CoCl2", "note": "None up to 923 K in r²SCAN+rVV10 and RPBE. For this halide the functionals may err downhill. rev-vdW-DF2's enthalpy of 1/2 [CoCl2]2(g) → Co(s) + Cl2(g) at 25 °C is 0.99 eV, 40% under ωB97M-V's 1.66 (which uses the metal's measured sublimation), and optB88-vdW's is near it. So their growth, above all by the precursor alone, may be false or begin too cold. The model doesn't let it, so any growth there may be false.", "rev-vdW-DF2": 573.0, "optB88-vdW": 623.0}, {"member": "CoCp(CO)2", "note": "No temperature can be given in rev-vdW-DF2, r²SCAN+rVV10, optB88-vdW and RPBE. With no Hubbard U, rev-vdW-DF2 forms CoO from its elements with a static energy of -1.58 eV, 32% less in size than r²SCAN+rVV10's -2.33, so it may miss an oxide. The precursor's carbon has no sink in the model's main runs, so any that stays shuts the face, and limits the growth by assumption. A lack of deposition by the precursor alone, or a window's upper end, is therefore no sign that it's stable. Only bare C atoms and chains become graphite, so any other fragments can jam the face, and delay that by over 100 K. Near or below the simulated amounts of C*, DFT's layers rebuild the face or react, so their saturation is unsure, and a real face may go on reacting."}, {"member": "CoCp2", "note": "No temperature can be given in rev-vdW-DF2, r²SCAN+rVV10, optB88-vdW and RPBE. The precursor's carbon has no sink in the model's main runs, so any that stays shuts the face, and limits the growth by assumption. A lack of deposition by the precursor alone, or a window's upper end, is therefore no sign that it's stable. In the other limit, if its carbon can also become graphite with no barrier, which may be too easy, the precursor alone first goes on depositing at 200 °C in rev-vdW-DF2. Only bare C atoms and chains become graphite, so any other fragments can jam the face, and delay that by over 100 K. Near or below the simulated amounts of C*, DFT's layers rebuild the face or react, so their saturation is unsure, and a real face may go on reacting."}, {"member": "CoH(PF3)4", "note": "None up to 923 K in RPBE. Perhaps lower in optB88-vdW.", "rev-vdW-DF2": 348.0, "r²SCAN+rVV10": 573.0, "optB88-vdW": 323.0}]}, {"quantity": "the lowest temperature at which one dose of the precursor by itself leaves a C atom a nm² in broken ligands, in K", "methods_and_checks": ["Our own mean-field simulations of thermal ALD on one face of the film, every 25 °C from 50 to 650 °C, with rate constants from plane-wave DFT: rev-vdW-DF2's structures and vibrations, and each functional's single points. Doses are 10 Pa of the precursor for 2 s and 100 Pa of each co-reactant for 10 s. optB88-vdW is close kin to rev-vdW-DF2, and RPBE has no dispersion, which can give a molecule a false barrier to landing. The model has only the film's own surface and buries free carbon only where a quantity says so, so it can miss the decomposition that ends a real window. It assumes that by-products never return, so that an uphill cycle can run, that a dose of Si or B limits itself, and that just one layer of a compound film can react in a cycle, and mixes freely. It also assumes that H and a co-reactant's own species don't crowd the precursor's, though in DFT's layers they do. Many windows rest on that, so a note gives rev-vdW-DF2's value with shared crowding where it differs. Each cycle has its own list of steps, whose choice can change a carbon-bearing precursor's growth hundreds of times, and decide whether there is any. A full layer can jam, since a step's products need their whole size in it, which can give a false lack of growth. Growth can be very sensitive to those sizes: making one residue 7% smaller cut one cycle's a hundredfold, and giving fragments that differ only in H their own sizes, in place of one, moved some onsets by over 200 K, in several functionals alike. Growth counts as the film's where it's near its composition, the precursor doesn't go on depositing with its residues, and no one foreign solid stays favoured, with over one atom a nm² of its foreign elements on the face, through all the doses (in unlimited growth, the precursor's) of the last cycle, or of most of the last ones where they swing. One usually is after some dose, so a real film may be impure. Growth doesn't count as self-limited where a longer dose of the precursor, or of a co-reactant with Al or Zn, was found to raise the deposit steeply, to several layers. All four functionals put every checked deposition from a halide, a carbonyl or RuO4 too far uphill, by about half of its enthalpy's mean size, so a lack of growth, or etching, may be false even where they agree. This model missed our pass mark against published processes (70% of each outcome right, and temperatures within 50 K, better than guessing their median and 75% in order). So did an earlier version, whose cases guided its changes. It ran at its own doses, on flat faces, and is fitted to no case, but wasn't built blind to any. Growth counted, self-limited or not, at any temperature that the paper tried, unless one foreign solid stayed favoured. The figures are rev-vdW-DF2's. Its new cases are too few for a pass. Of 6 processes that grew the metal, it grew it in 3, but all of those are just old cases with one more dose. In 6 that grew an oxide or a nitride, it grew no metal, but nothing else either. For 7 precursors, its temperatures of decomposition were a mean 219 K from the published ones (42% of the absolute temperature; +162 K with its sign), or 120 K (23%; +40 K) if their carbon can become graphite, against 85 K for guessing their median. Many of the published ones are only upper bounds, and one is disputed. On the old cases, which are no test of the changes, it grew the metal in 19 of the 24 that did (RPBE in 4, and rev-vdW-DF2 in 2 if every adsorbate crowds every other), and wrongly in 3 of the 11 that didn't. It was off by 78 K (16%; +58 K) in 18 lowest reported temperatures of growth, against 47 K for guessing, and by 267 K (50%; +255 K) in 8 of decomposition, or 126 K (24%; +37 K) with graphite, against 86 K. Temperatures outside 50 to 650 °C count as those ends, and without graphite 9 of the 15 precursors didn't decompose below 650 °C. Most of the processes that grew the metal burn the ligands of Ru, Rh or Ir, and none confirms the model's growth from a chloride, or of a silicide or an aluminide. The model also missed our pass mark on published processes for Co, Cu, Ni, Pt, W and four nitrides, with no silicide or aluminide among them. They were listed beforehand, but the model was then changed after runs on closely related cycles, and a few weren't calculated. In rev-vdW-DF2 it grew the metal in 13 of 15 that did (7 if every adsorbate crowds every other, and 4 in RPBE), though two of those were only a Cu precursor's own decomposition. The count stayed at 13 until more of nitrogen's steps were added, which made it 14, but that came after these results had been seen, so the gain is no test. It grew the metal in just 2 of 12 more that had been set aside as poorer tests. It grew a conducting nitride in 2 of 10 that did, and only from 450 °C. Of 28 that gave an oxide, another nitride or nothing, it wrongly grew the conductor in 11 (4 with that crowding), and nothing in 14. With O₂ or O₃ as the only co-reactant, all 12 processes of Co, Cu, Ni and W really gave oxides, but it gave the metal in 7. It was off by a mean 122 K (23% of the absolute temperature; +89 K with its sign) in 11 lowest reported temperatures of growth, most of all on the nitrides, against 79 K for guessing their median. In 11 temperatures of decomposition, many only bounds and none on Cu or Ni, it was off by 264 K (51%; +264 K), or 135 K (26%; +84 K) with graphite, against 66 K. Those figures count as 650 °C the 2 that didn't grow below that, and the 7 that didn't decompose (1 with graphite)."], "members": [{"member": "Co(CH2CHCH2)(CO)3", "note": "Perhaps lower in rev-vdW-DF2, r²SCAN+rVV10, optB88-vdW and RPBE. With no Hubbard U, rev-vdW-DF2 forms CoO from its elements with a static energy of -1.58 eV, 32% less in size than r²SCAN+rVV10's -2.33, so it may miss an oxide. The precursor's carbon has no sink in the model's main runs, so any that stays shuts the face, and limits the growth by assumption. A lack of deposition by the precursor alone, or a window's upper end, is therefore no sign that it's stable. In the other limit, if its carbon can also become graphite with no barrier, which may be too easy, the precursor alone first goes on depositing at 100 °C in rev-vdW-DF2. Only bare C atoms and chains become graphite, so any other fragments can jam the face, and delay that by over 100 K. Near or below the simulated amounts of C*, DFT's layers rebuild the face or react, so their saturation is unsure, and a real face may go on reacting.", "rev-vdW-DF2": 323.0, "r²SCAN+rVV10": 323.0, "optB88-vdW": 323.0, "RPBE": 323.0}, {"member": "Co(CO)3(NO)", "note": "None up to 923 K in rev-vdW-DF2, r²SCAN+rVV10, optB88-vdW and RPBE. In optB88-vdW it may lie at a temperature above 673 K whose equations couldn't be integrated. With no Hubbard U, rev-vdW-DF2 forms CoO from its elements with a static energy of -1.58 eV, 32% less in size than r²SCAN+rVV10's -2.33, so it may miss an oxide. The precursor's carbon has no sink in the model's main runs, so any that stays shuts the face, and limits the growth by assumption. A lack of deposition by the precursor alone, or a window's upper end, is therefore no sign that it's stable. Only bare C atoms and chains become graphite, so any other fragments can jam the face, and delay that by over 100 K."}, {"member": "Co(EtCp)2", "note": "None up to 923 K in RPBE. Perhaps lower in rev-vdW-DF2, r²SCAN+rVV10 and optB88-vdW. The precursor's carbon has no sink in the model's main runs, so any that stays shuts the face, and limits the growth by assumption. A lack of deposition by the precursor alone, or a window's upper end, is therefore no sign that it's stable. In the other limit, if its carbon can also become graphite with no barrier, which may be too easy, the precursor alone first goes on depositing at 200 °C in rev-vdW-DF2. Only bare C atoms and chains become graphite, so any other fragments can jam the face, and delay that by over 100 K. Near or below the simulated amounts of C*, DFT's layers rebuild the face or react, so their saturation is unsure, and a real face may go on reacting.", "rev-vdW-DF2": 323.0, "r²SCAN+rVV10": 323.0, "optB88-vdW": 323.0}, {"member": "Co(Me-amd)2", "note": "None up to 923 K in RPBE. Perhaps lower in rev-vdW-DF2, r²SCAN+rVV10 and optB88-vdW. The precursor's carbon has no sink in the model's main runs, so any that stays shuts the face, and limits the growth by assumption. A lack of deposition by the precursor alone, or a window's upper end, is therefore no sign that it's stable. In the other limit, if its carbon can also become graphite with no barrier, which may be too easy, the precursor alone first goes on depositing at 250 °C in rev-vdW-DF2. Only bare C atoms and chains become graphite, so any other fragments can jam the face, and delay that by over 100 K. Each functional takes free Co(Me-amd)2 at its own lowest spin, with 1 unpaired electron in rev-vdW-DF2, but 3 in r²SCAN+rVV10. On the face they all began from rev-vdW-DF2's spin, so one that favours another may bind it too weakly, by up to several tenths of an eV. Near or below the simulated amounts of C*, DFT's layers rebuild the face or react, so their saturation is unsure, and a real face may go on reacting.", "rev-vdW-DF2": 323.0, "r²SCAN+rVV10": 323.0, "optB88-vdW": 323.0}, {"member": "Co(acac)2", "note": "None up to 923 K in RPBE. Perhaps lower in rev-vdW-DF2, r²SCAN+rVV10 and optB88-vdW. With no Hubbard U, rev-vdW-DF2 forms CoO from its elements with a static energy of -1.58 eV, 32% less in size than r²SCAN+rVV10's -2.33, so it may miss an oxide. The precursor's carbon has no sink in the model's main runs, so any that stays shuts the face, and limits the growth by assumption. A lack of deposition by the precursor alone, or a window's upper end, is therefore no sign that it's stable. In the other limit, if its carbon can also become graphite with no barrier, which may be too easy, the precursor alone first goes on depositing at 150 °C in rev-vdW-DF2. Only bare C atoms and chains become graphite, so any other fragments can jam the face, and delay that by over 100 K. Each functional takes free Co(acac)2 at its own lowest spin, with 1 unpaired electron in rev-vdW-DF2, but 3 in r²SCAN+rVV10. On the face they all began from rev-vdW-DF2's spin, so one that favours another may bind it too weakly, by up to several tenths of an eV. Near or below the simulated amounts of C*, DFT's layers rebuild the face or react, so their saturation is unsure, and a real face may go on reacting.", "rev-vdW-DF2": 323.0, "r²SCAN+rVV10": 323.0, "optB88-vdW": 323.0}, {"member": "Co(acac)3", "note": "None up to 923 K in RPBE. Perhaps lower in rev-vdW-DF2, r²SCAN+rVV10 and optB88-vdW. With no Hubbard U, rev-vdW-DF2 forms CoO from its elements with a static energy of -1.58 eV, 32% less in size than r²SCAN+rVV10's -2.33, so it may miss an oxide. As the precursor lands, a ligand already lets go of much of its hold on the metal, so its binding includes that, and its first barriers aren't those of the whole molecule. Whether a search finds such a form is partly chance, and can make similar precursors' binding differ by over 2 eV. The precursor's carbon has no sink in the model's main runs, so any that stays shuts the face, and limits the growth by assumption. A lack of deposition by the precursor alone, or a window's upper end, is therefore no sign that it's stable. In the other limit, if its carbon can also become graphite with no barrier, which may be too easy, the precursor alone first goes on depositing at 175 °C in rev-vdW-DF2. Only bare C atoms and chains become graphite, so any other fragments can jam the face, and delay that by over 100 K. Near or below the simulated amounts of C*, DFT's layers rebuild the face or react, so their saturation is unsure, and a real face may go on reacting.", "rev-vdW-DF2": 323.0, "r²SCAN+rVV10": 323.0, "optB88-vdW": 323.0}, {"member": "Co(iPr-amd)2", "note": "None up to 923 K in RPBE. Perhaps lower in rev-vdW-DF2, r²SCAN+rVV10 and optB88-vdW. As the precursor lands, a ligand already lets go of much of its hold on the metal, so its binding includes that, and its first barriers aren't those of the whole molecule. Whether a search finds such a form is partly chance, and can make similar precursors' binding differ by over 2 eV. The precursor's carbon has no sink in the model's main runs, so any that stays shuts the face, and limits the growth by assumption. A lack of deposition by the precursor alone, or a window's upper end, is therefore no sign that it's stable. Only bare C atoms and chains become graphite, so any other fragments can jam the face, and delay that by over 100 K. Each functional takes free Co(iPr-amd)2 at its own lowest spin, with 1 unpaired electron in rev-vdW-DF2, but 3 in r²SCAN+rVV10 and 3 in RPBE. On the face they all began from rev-vdW-DF2's spin, so one that favours another may bind it too weakly, by up to several tenths of an eV. Near or below the simulated amounts of C*, DFT's layers rebuild the face or react, so their saturation is unsure, and a real face may go on reacting.", "rev-vdW-DF2": 323.0, "r²SCAN+rVV10": 323.0, "optB88-vdW": 323.0}, {"member": "Co(tmeda)Cl2", "note": "None up to 923 K in RPBE. The precursor's carbon has no sink in the model's main runs, so any that stays shuts the face, and limits the growth by assumption. A lack of deposition by the precursor alone, or a window's upper end, is therefore no sign that it's stable. In the other limit, if its carbon can also become graphite with no barrier, which may be too easy, the precursor alone still stops up to 650 °C in rev-vdW-DF2. Other residues, or fragments that don't reach bare C, can still shut the face, so that is no sign of stability either.", "r²SCAN+rVV10": 498.0}, {"member": "Co2(CO)8", "note": "None up to 923 K in rev-vdW-DF2, r²SCAN+rVV10, optB88-vdW and RPBE. With no Hubbard U, rev-vdW-DF2 forms CoO from its elements with a static energy of -1.58 eV, 32% less in size than r²SCAN+rVV10's -2.33, so it may miss an oxide. The precursor's carbon has no sink in the model's main runs, so any that stays shuts the face, and limits the growth by assumption. A lack of deposition by the precursor alone, or a window's upper end, is therefore no sign that it's stable. In the other limit, if its carbon can also become graphite with no barrier, which may be too easy, the precursor alone first goes on depositing at 50 °C in rev-vdW-DF2. Only bare C atoms and chains become graphite, so any other fragments can jam the face, and delay that by over 100 K."}, {"member": "CoCp(CO)2", "note": "Perhaps lower in rev-vdW-DF2, r²SCAN+rVV10 and optB88-vdW. With no Hubbard U, rev-vdW-DF2 forms CoO from its elements with a static energy of -1.58 eV, 32% less in size than r²SCAN+rVV10's -2.33, so it may miss an oxide. The precursor's carbon has no sink in the model's main runs, so any that stays shuts the face, and limits the growth by assumption. A lack of deposition by the precursor alone, or a window's upper end, is therefore no sign that it's stable. Only bare C atoms and chains become graphite, so any other fragments can jam the face, and delay that by over 100 K. Near or below the simulated amounts of C*, DFT's layers rebuild the face or react, so their saturation is unsure, and a real face may go on reacting.", "rev-vdW-DF2": 323.0, "r²SCAN+rVV10": 323.0, "optB88-vdW": 323.0, "RPBE": 423.0}, {"member": "CoCp2", "note": "None up to 923 K in RPBE. Perhaps lower in rev-vdW-DF2, r²SCAN+rVV10 and optB88-vdW. The precursor's carbon has no sink in the model's main runs, so any that stays shuts the face, and limits the growth by assumption. A lack of deposition by the precursor alone, or a window's upper end, is therefore no sign that it's stable. In the other limit, if its carbon can also become graphite with no barrier, which may be too easy, the precursor alone first goes on depositing at 200 °C in rev-vdW-DF2. Only bare C atoms and chains become graphite, so any other fragments can jam the face, and delay that by over 100 K. Near or below the simulated amounts of C*, DFT's layers rebuild the face or react, so their saturation is unsure, and a real face may go on reacting.", "rev-vdW-DF2": 323.0, "r²SCAN+rVV10": 323.0, "optB88-vdW": 323.0}]}, {"quantity": "the lowest temperature at which the precursor by itself goes on depositing if its carbon can also become graphite with no barrier, in K", "methods_and_checks": ["Our own mean-field simulations of thermal ALD on one face of the film, every 25 °C from 50 to 650 °C, with rate constants from plane-wave DFT: rev-vdW-DF2's structures and vibrations, and each functional's single points. Doses are 10 Pa of the precursor for 2 s and 100 Pa of each co-reactant for 10 s. optB88-vdW is close kin to rev-vdW-DF2, and RPBE has no dispersion, which can give a molecule a false barrier to landing. The model has only the film's own surface and buries free carbon only where a quantity says so, so it can miss the decomposition that ends a real window. It assumes that by-products never return, so that an uphill cycle can run, that a dose of Si or B limits itself, and that just one layer of a compound film can react in a cycle, and mixes freely. It also assumes that H and a co-reactant's own species don't crowd the precursor's, though in DFT's layers they do. Many windows rest on that, so a note gives rev-vdW-DF2's value with shared crowding where it differs. Each cycle has its own list of steps, whose choice can change a carbon-bearing precursor's growth hundreds of times, and decide whether there is any. A full layer can jam, since a step's products need their whole size in it, which can give a false lack of growth. Growth can be very sensitive to those sizes: making one residue 7% smaller cut one cycle's a hundredfold, and giving fragments that differ only in H their own sizes, in place of one, moved some onsets by over 200 K, in several functionals alike. Growth counts as the film's where it's near its composition, the precursor doesn't go on depositing with its residues, and no one foreign solid stays favoured, with over one atom a nm² of its foreign elements on the face, through all the doses (in unlimited growth, the precursor's) of the last cycle, or of most of the last ones where they swing. One usually is after some dose, so a real film may be impure. Growth doesn't count as self-limited where a longer dose of the precursor, or of a co-reactant with Al or Zn, was found to raise the deposit steeply, to several layers. All four functionals put every checked deposition from a halide, a carbonyl or RuO4 too far uphill, by about half of its enthalpy's mean size, so a lack of growth, or etching, may be false even where they agree. This model missed our pass mark against published processes (70% of each outcome right, and temperatures within 50 K, better than guessing their median and 75% in order). So did an earlier version, whose cases guided its changes. It ran at its own doses, on flat faces, and is fitted to no case, but wasn't built blind to any. Growth counted, self-limited or not, at any temperature that the paper tried, unless one foreign solid stayed favoured. The figures are rev-vdW-DF2's. Its new cases are too few for a pass. Of 6 processes that grew the metal, it grew it in 3, but all of those are just old cases with one more dose. In 6 that grew an oxide or a nitride, it grew no metal, but nothing else either. For 7 precursors, its temperatures of decomposition were a mean 219 K from the published ones (42% of the absolute temperature; +162 K with its sign), or 120 K (23%; +40 K) if their carbon can become graphite, against 85 K for guessing their median. Many of the published ones are only upper bounds, and one is disputed. On the old cases, which are no test of the changes, it grew the metal in 19 of the 24 that did (RPBE in 4, and rev-vdW-DF2 in 2 if every adsorbate crowds every other), and wrongly in 3 of the 11 that didn't. It was off by 78 K (16%; +58 K) in 18 lowest reported temperatures of growth, against 47 K for guessing, and by 267 K (50%; +255 K) in 8 of decomposition, or 126 K (24%; +37 K) with graphite, against 86 K. Temperatures outside 50 to 650 °C count as those ends, and without graphite 9 of the 15 precursors didn't decompose below 650 °C. Most of the processes that grew the metal burn the ligands of Ru, Rh or Ir, and none confirms the model's growth from a chloride, or of a silicide or an aluminide. The model also missed our pass mark on published processes for Co, Cu, Ni, Pt, W and four nitrides, with no silicide or aluminide among them. They were listed beforehand, but the model was then changed after runs on closely related cycles, and a few weren't calculated. In rev-vdW-DF2 it grew the metal in 13 of 15 that did (7 if every adsorbate crowds every other, and 4 in RPBE), though two of those were only a Cu precursor's own decomposition. The count stayed at 13 until more of nitrogen's steps were added, which made it 14, but that came after these results had been seen, so the gain is no test. It grew the metal in just 2 of 12 more that had been set aside as poorer tests. It grew a conducting nitride in 2 of 10 that did, and only from 450 °C. Of 28 that gave an oxide, another nitride or nothing, it wrongly grew the conductor in 11 (4 with that crowding), and nothing in 14. With O₂ or O₃ as the only co-reactant, all 12 processes of Co, Cu, Ni and W really gave oxides, but it gave the metal in 7. It was off by a mean 122 K (23% of the absolute temperature; +89 K with its sign) in 11 lowest reported temperatures of growth, most of all on the nitrides, against 79 K for guessing their median. In 11 temperatures of decomposition, many only bounds and none on Cu or Ni, it was off by 264 K (51%; +264 K), or 135 K (26%; +84 K) with graphite, against 66 K. Those figures count as 650 °C the 2 that didn't grow below that, and the 7 that didn't decompose (1 with graphite)."], "members": [{"member": "Co(CH2CHCH2)(CO)3", "note": "With shared crowding, 423 K. With no Hubbard U, rev-vdW-DF2 forms CoO from its elements with a static energy of -1.58 eV, 32% less in size than r²SCAN+rVV10's -2.33, so it may miss an oxide. The precursor's carbon has no sink in the model's main runs, so any that stays shuts the face, and limits the growth by assumption. A lack of deposition by the precursor alone, or a window's upper end, is therefore no sign that it's stable. In the other limit, if its carbon can also become graphite with no barrier, which may be too easy, the precursor alone first goes on depositing at 100 °C in rev-vdW-DF2. Only bare C atoms and chains become graphite, so any other fragments can jam the face, and delay that by over 100 K. Near or below the simulated amounts of C*, DFT's layers rebuild the face or react, so their saturation is unsure, and a real face may go on reacting.", "rev-vdW-DF2": 373.0, "r²SCAN+rVV10": 423.0, "optB88-vdW": 398.0, "RPBE": 423.0}, {"member": "Co(CO)3(NO)", "note": "No temperature can be given in RPBE. With no Hubbard U, rev-vdW-DF2 forms CoO from its elements with a static energy of -1.58 eV, 32% less in size than r²SCAN+rVV10's -2.33, so it may miss an oxide. The precursor's carbon has no sink in the model's main runs, so any that stays shuts the face, and limits the growth by assumption. A lack of deposition by the precursor alone, or a window's upper end, is therefore no sign that it's stable. Only bare C atoms and chains become graphite, so any other fragments can jam the face, and delay that by over 100 K.", "rev-vdW-DF2": 498.0, "r²SCAN+rVV10": 448.0, "optB88-vdW": 498.0}, {"member": "Co(EtCp)2", "note": "No temperature can be given in RPBE. With shared crowding, 498 K. The precursor's carbon has no sink in the model's main runs, so any that stays shuts the face, and limits the growth by assumption. A lack of deposition by the precursor alone, or a window's upper end, is therefore no sign that it's stable. In the other limit, if its carbon can also become graphite with no barrier, which may be too easy, the precursor alone first goes on depositing at 200 °C in rev-vdW-DF2. Only bare C atoms and chains become graphite, so any other fragments can jam the face, and delay that by over 100 K. Near or below the simulated amounts of C*, DFT's layers rebuild the face or react, so their saturation is unsure, and a real face may go on reacting."}, {"member": "Co(Me-amd)2", "note": "No temperature can be given in RPBE. The precursor's carbon has no sink in the model's main runs, so any that stays shuts the face, and limits the growth by assumption. A lack of deposition by the precursor alone, or a window's upper end, is therefore no sign that it's stable. In the other limit, if its carbon can also become graphite with no barrier, which may be too easy, the precursor alone first goes on depositing at 250 °C in rev-vdW-DF2. Only bare C atoms and chains become graphite, so any other fragments can jam the face, and delay that by over 100 K. Each functional takes free Co(Me-amd)2 at its own lowest spin, with 1 unpaired electron in rev-vdW-DF2, but 3 in r²SCAN+rVV10. On the face they all began from rev-vdW-DF2's spin, so one that favours another may bind it too weakly, by up to several tenths of an eV. Near or below the simulated amounts of C*, DFT's layers rebuild the face or react, so their saturation is unsure, and a real face may go on reacting.", "rev-vdW-DF2": 523.0, "r²SCAN+rVV10": 573.0, "optB88-vdW": 548.0}, {"member": "Co(acac)2", "note": "No temperature can be given in RPBE. With no Hubbard U, rev-vdW-DF2 forms CoO from its elements with a static energy of -1.58 eV, 32% less in size than r²SCAN+rVV10's -2.33, so it may miss an oxide. The precursor's carbon has no sink in the model's main runs, so any that stays shuts the face, and limits the growth by assumption. A lack of deposition by the precursor alone, or a window's upper end, is therefore no sign that it's stable. In the other limit, if its carbon can also become graphite with no barrier, which may be too easy, the precursor alone first goes on depositing at 150 °C in rev-vdW-DF2. Only bare C atoms and chains become graphite, so any other fragments can jam the face, and delay that by over 100 K. Each functional takes free Co(acac)2 at its own lowest spin, with 1 unpaired electron in rev-vdW-DF2, but 3 in r²SCAN+rVV10. On the face they all began from rev-vdW-DF2's spin, so one that favours another may bind it too weakly, by up to several tenths of an eV. Near or below the simulated amounts of C*, DFT's layers rebuild the face or react, so their saturation is unsure, and a real face may go on reacting.", "rev-vdW-DF2": 423.0, "optB88-vdW": 423.0}, {"member": "Co(acac)3", "note": "No temperature can be given in RPBE. With no Hubbard U, rev-vdW-DF2 forms CoO from its elements with a static energy of -1.58 eV, 32% less in size than r²SCAN+rVV10's -2.33, so it may miss an oxide. As the precursor lands, a ligand already lets go of much of its hold on the metal, so its binding includes that, and its first barriers aren't those of the whole molecule. Whether a search finds such a form is partly chance, and can make similar precursors' binding differ by over 2 eV. The precursor's carbon has no sink in the model's main runs, so any that stays shuts the face, and limits the growth by assumption. A lack of deposition by the precursor alone, or a window's upper end, is therefore no sign that it's stable. In the other limit, if its carbon can also become graphite with no barrier, which may be too easy, the precursor alone first goes on depositing at 175 °C in rev-vdW-DF2. Only bare C atoms and chains become graphite, so any other fragments can jam the face, and delay that by over 100 K. Near or below the simulated amounts of C*, DFT's layers rebuild the face or react, so their saturation is unsure, and a real face may go on reacting.", "rev-vdW-DF2": 448.0, "optB88-vdW": 423.0}, {"member": "Co(iPr-amd)2", "note": "No temperature can be given in RPBE. As the precursor lands, a ligand already lets go of much of its hold on the metal, so its binding includes that, and its first barriers aren't those of the whole molecule. Whether a search finds such a form is partly chance, and can make similar precursors' binding differ by over 2 eV. The precursor's carbon has no sink in the model's main runs, so any that stays shuts the face, and limits the growth by assumption. A lack of deposition by the precursor alone, or a window's upper end, is therefore no sign that it's stable. Only bare C atoms and chains become graphite, so any other fragments can jam the face, and delay that by over 100 K. Each functional takes free Co(iPr-amd)2 at its own lowest spin, with 1 unpaired electron in rev-vdW-DF2, but 3 in r²SCAN+rVV10 and 3 in RPBE. On the face they all began from rev-vdW-DF2's spin, so one that favours another may bind it too weakly, by up to several tenths of an eV. Near or below the simulated amounts of C*, DFT's layers rebuild the face or react, so their saturation is unsure, and a real face may go on reacting.", "rev-vdW-DF2": 648.0, "optB88-vdW": 648.0}, {"member": "Co(tmeda)Cl2", "note": "No temperature can be given in rev-vdW-DF2, r²SCAN+rVV10, optB88-vdW and RPBE. The precursor's carbon has no sink in the model's main runs, so any that stays shuts the face, and limits the growth by assumption. A lack of deposition by the precursor alone, or a window's upper end, is therefore no sign that it's stable. In the other limit, if its carbon can also become graphite with no barrier, which may be too easy, the precursor alone still stops up to 650 °C in rev-vdW-DF2. Other residues, or fragments that don't reach bare C, can still shut the face, so that is no sign of stability either."}, {"member": "Co2(CO)8", "note": "Perhaps lower in rev-vdW-DF2, r²SCAN+rVV10, optB88-vdW and RPBE. With no Hubbard U, rev-vdW-DF2 forms CoO from its elements with a static energy of -1.58 eV, 32% less in size than r²SCAN+rVV10's -2.33, so it may miss an oxide. The precursor's carbon has no sink in the model's main runs, so any that stays shuts the face, and limits the growth by assumption. A lack of deposition by the precursor alone, or a window's upper end, is therefore no sign that it's stable. In the other limit, if its carbon can also become graphite with no barrier, which may be too easy, the precursor alone first goes on depositing at 50 °C in rev-vdW-DF2. Only bare C atoms and chains become graphite, so any other fragments can jam the face, and delay that by over 100 K.", "rev-vdW-DF2": 323.0, "r²SCAN+rVV10": 323.0, "optB88-vdW": 323.0, "RPBE": 323.0}, {"member": "CoCp(CO)2", "note": "With shared crowding, 523 K. With no Hubbard U, rev-vdW-DF2 forms CoO from its elements with a static energy of -1.58 eV, 32% less in size than r²SCAN+rVV10's -2.33, so it may miss an oxide. The precursor's carbon has no sink in the model's main runs, so any that stays shuts the face, and limits the growth by assumption. A lack of deposition by the precursor alone, or a window's upper end, is therefore no sign that it's stable. Only bare C atoms and chains become graphite, so any other fragments can jam the face, and delay that by over 100 K. Near or below the simulated amounts of C*, DFT's layers rebuild the face or react, so their saturation is unsure, and a real face may go on reacting.", "rev-vdW-DF2": 498.0, "r²SCAN+rVV10": 548.0, "optB88-vdW": 548.0, "RPBE": 548.0}, {"member": "CoCp2", "note": "No temperature can be given in RPBE. With shared crowding, 498 K. The precursor's carbon has no sink in the model's main runs, so any that stays shuts the face, and limits the growth by assumption. A lack of deposition by the precursor alone, or a window's upper end, is therefore no sign that it's stable. In the other limit, if its carbon can also become graphite with no barrier, which may be too easy, the precursor alone first goes on depositing at 200 °C in rev-vdW-DF2. Only bare C atoms and chains become graphite, so any other fragments can jam the face, and delay that by over 100 K. Near or below the simulated amounts of C*, DFT's layers rebuild the face or react, so their saturation is unsure, and a real face may go on reacting.", "r²SCAN+rVV10": 523.0, "optB88-vdW": 523.0}]}, {"quantity": "the width of the film's window of self-limited growth up to 400 °C, in K (25 for each temperature in it)", "methods_and_checks": ["Our own mean-field simulations of thermal ALD on one face of the film, every 25 °C from 50 to 650 °C, with rate constants from plane-wave DFT: rev-vdW-DF2's structures and vibrations, and each functional's single points. Doses are 10 Pa of the precursor for 2 s and 100 Pa of each co-reactant for 10 s. optB88-vdW is close kin to rev-vdW-DF2, and RPBE has no dispersion, which can give a molecule a false barrier to landing. The model has only the film's own surface and buries free carbon only where a quantity says so, so it can miss the decomposition that ends a real window. It assumes that by-products never return, so that an uphill cycle can run, that a dose of Si or B limits itself, and that just one layer of a compound film can react in a cycle, and mixes freely. It also assumes that H and a co-reactant's own species don't crowd the precursor's, though in DFT's layers they do. Many windows rest on that, so a note gives rev-vdW-DF2's value with shared crowding where it differs. Each cycle has its own list of steps, whose choice can change a carbon-bearing precursor's growth hundreds of times, and decide whether there is any. A full layer can jam, since a step's products need their whole size in it, which can give a false lack of growth. Growth can be very sensitive to those sizes: making one residue 7% smaller cut one cycle's a hundredfold, and giving fragments that differ only in H their own sizes, in place of one, moved some onsets by over 200 K, in several functionals alike. Growth counts as the film's where it's near its composition, the precursor doesn't go on depositing with its residues, and no one foreign solid stays favoured, with over one atom a nm² of its foreign elements on the face, through all the doses (in unlimited growth, the precursor's) of the last cycle, or of most of the last ones where they swing. One usually is after some dose, so a real film may be impure. Growth doesn't count as self-limited where a longer dose of the precursor, or of a co-reactant with Al or Zn, was found to raise the deposit steeply, to several layers. All four functionals put every checked deposition from a halide, a carbonyl or RuO4 too far uphill, by about half of its enthalpy's mean size, so a lack of growth, or etching, may be false even where they agree. This model missed our pass mark against published processes (70% of each outcome right, and temperatures within 50 K, better than guessing their median and 75% in order). So did an earlier version, whose cases guided its changes. It ran at its own doses, on flat faces, and is fitted to no case, but wasn't built blind to any. Growth counted, self-limited or not, at any temperature that the paper tried, unless one foreign solid stayed favoured. The figures are rev-vdW-DF2's. Its new cases are too few for a pass. Of 6 processes that grew the metal, it grew it in 3, but all of those are just old cases with one more dose. In 6 that grew an oxide or a nitride, it grew no metal, but nothing else either. For 7 precursors, its temperatures of decomposition were a mean 219 K from the published ones (42% of the absolute temperature; +162 K with its sign), or 120 K (23%; +40 K) if their carbon can become graphite, against 85 K for guessing their median. Many of the published ones are only upper bounds, and one is disputed. On the old cases, which are no test of the changes, it grew the metal in 19 of the 24 that did (RPBE in 4, and rev-vdW-DF2 in 2 if every adsorbate crowds every other), and wrongly in 3 of the 11 that didn't. It was off by 78 K (16%; +58 K) in 18 lowest reported temperatures of growth, against 47 K for guessing, and by 267 K (50%; +255 K) in 8 of decomposition, or 126 K (24%; +37 K) with graphite, against 86 K. Temperatures outside 50 to 650 °C count as those ends, and without graphite 9 of the 15 precursors didn't decompose below 650 °C. Most of the processes that grew the metal burn the ligands of Ru, Rh or Ir, and none confirms the model's growth from a chloride, or of a silicide or an aluminide. The model also missed our pass mark on published processes for Co, Cu, Ni, Pt, W and four nitrides, with no silicide or aluminide among them. They were listed beforehand, but the model was then changed after runs on closely related cycles, and a few weren't calculated. In rev-vdW-DF2 it grew the metal in 13 of 15 that did (7 if every adsorbate crowds every other, and 4 in RPBE), though two of those were only a Cu precursor's own decomposition. The count stayed at 13 until more of nitrogen's steps were added, which made it 14, but that came after these results had been seen, so the gain is no test. It grew the metal in just 2 of 12 more that had been set aside as poorer tests. It grew a conducting nitride in 2 of 10 that did, and only from 450 °C. Of 28 that gave an oxide, another nitride or nothing, it wrongly grew the conductor in 11 (4 with that crowding), and nothing in 14. With O₂ or O₃ as the only co-reactant, all 12 processes of Co, Cu, Ni and W really gave oxides, but it gave the metal in 7. It was off by a mean 122 K (23% of the absolute temperature; +89 K with its sign) in 11 lowest reported temperatures of growth, most of all on the nitrides, against 79 K for guessing their median. In 11 temperatures of decomposition, many only bounds and none on Cu or Ni, it was off by 264 K (51%; +264 K), or 135 K (26%; +84 K) with graphite, against 66 K. Those figures count as 650 °C the 2 that didn't grow below that, and the 7 that didn't decompose (1 with graphite)."], "members": [{"member": "Co(CH2CHCH2)(CO)3", "note": "The precursor's own deposition leaves 0 K of rev-vdW-DF2's window if its carbon can also become graphite with no barrier. At 350 °C rev-vdW-DF2 favours solid C after Co(CH2CHCH2)(CO)3, by 1.08 eV an atom; and C after HI, by 0.87 eV an atom. The model keeps such atoms on top, for another dose to remove, so a real film may be less pure, or that solid. With no Hubbard U, rev-vdW-DF2 forms CoO from its elements with a static energy of -1.58 eV, 32% less in size than r²SCAN+rVV10's -2.33, so it may miss an oxide. The precursor's carbon has no sink in the model's main runs, so any that stays shuts the face, and limits the growth by assumption. A lack of deposition by the precursor alone, or a window's upper end, is therefore no sign that it's stable. In the other limit, if its carbon can also become graphite with no barrier, which may be too easy, the precursor alone first goes on depositing at 100 °C in rev-vdW-DF2. Only bare C atoms and chains become graphite, so any other fragments can jam the face, and delay that by over 100 K. Near or below the simulated amounts of C*, DFT's layers rebuild the face or react, so their saturation is unsure, and a real face may go on reacting.", "rev-vdW-DF2": 125.0, "r²SCAN+rVV10": 0.0, "optB88-vdW": 175.0, "RPBE": 50.0}, {"member": "Co(CO)3(NO)", "note": "With shared crowding, 0 K. The model keeps such atoms on top, for another dose to remove, so a real film may be less pure, or that solid. With no Hubbard U, rev-vdW-DF2 forms CoO from its elements with a static energy of -1.58 eV, 32% less in size than r²SCAN+rVV10's -2.33, so it may miss an oxide. The precursor's carbon has no sink in the model's main runs, so any that stays shuts the face, and limits the growth by assumption. A lack of deposition by the precursor alone, or a window's upper end, is therefore no sign that it's stable. Only bare C atoms and chains become graphite, so any other fragments can jam the face, and delay that by over 100 K. Growth counts as self-limited at 250 °C in rev-vdW-DF2, though it's unlimited at a lower temperature. Only thresholds tell the two apart, so it may still rise in step with the dose. Up to 400 °C the film is etched as CoI2 in only some functionals (275 to 400 °C in RPBE), so that may be their error.", "rev-vdW-DF2": 25.0, "r²SCAN+rVV10": 0.0, "optB88-vdW": 0.0, "RPBE": 0.0}, {"member": "Co(EtCp)2", "note": "With shared crowding, 0 K. The precursor's own deposition leaves 0 K of rev-vdW-DF2's window if its carbon can also become graphite with no barrier. At 350 °C rev-vdW-DF2 favours solid C after Co(EtCp)2, by 0.90 eV an atom; and C after HI, by 0.70 eV an atom. The model keeps such atoms on top, for another dose to remove, so a real film may be less pure, or that solid. The precursor's carbon has no sink in the model's main runs, so any that stays shuts the face, and limits the growth by assumption. A lack of deposition by the precursor alone, or a window's upper end, is therefore no sign that it's stable. In the other limit, if its carbon can also become graphite with no barrier, which may be too easy, the precursor alone first goes on depositing at 200 °C in rev-vdW-DF2. Only bare C atoms and chains become graphite, so any other fragments can jam the face, and delay that by over 100 K. Up to 400 °C the film is etched as CoI2 in only some functionals (350 to 400 °C in r²SCAN+rVV10; 250 to 400 °C in RPBE), so that may be their error. Near or below the simulated amounts of C*, DFT's layers rebuild the face or react, so their saturation is unsure, and a real face may go on reacting.", "rev-vdW-DF2": 125.0, "r²SCAN+rVV10": 0.0, "optB88-vdW": 150.0, "RPBE": 0.0}, {"member": "Co(Me-amd)2", "note": "With shared crowding, 0 K. The precursor's own deposition leaves 0 K of rev-vdW-DF2's window if its carbon can also become graphite with no barrier. At 350 °C rev-vdW-DF2 favours solid C after Co(Me-amd)2, by 0.81 eV an atom; and C after HI, by 0.83 eV an atom. The model keeps such atoms on top, for another dose to remove, so a real film may be less pure, or that solid. The precursor's carbon has no sink in the model's main runs, so any that stays shuts the face, and limits the growth by assumption. A lack of deposition by the precursor alone, or a window's upper end, is therefore no sign that it's stable. In the other limit, if its carbon can also become graphite with no barrier, which may be too easy, the precursor alone first goes on depositing at 250 °C in rev-vdW-DF2. Only bare C atoms and chains become graphite, so any other fragments can jam the face, and delay that by over 100 K. Each functional takes free Co(Me-amd)2 at its own lowest spin, with 1 unpaired electron in rev-vdW-DF2, but 3 in r²SCAN+rVV10. On the face they all began from rev-vdW-DF2's spin, so one that favours another may bind it too weakly, by up to several tenths of an eV. Up to 400 °C the film is etched as CoI2 in only some functionals (350 to 400 °C in r²SCAN+rVV10; 250 to 400 °C in RPBE), so that may be their error. Near or below the simulated amounts of C*, DFT's layers rebuild the face or react, so their saturation is unsure, and a real face may go on reacting.", "rev-vdW-DF2": 125.0, "r²SCAN+rVV10": 50.0, "optB88-vdW": 125.0, "RPBE": 0.0}, {"member": "Co(acac)2", "note": "With shared crowding, 0 K. The precursor's own deposition leaves 0 K of rev-vdW-DF2's window if its carbon can also become graphite with no barrier. At 350 °C rev-vdW-DF2 favours solid C after Co(acac)2, by 0.82 eV an atom; and C after HI, by 0.76 eV an atom. The model keeps such atoms on top, for another dose to remove, so a real film may be less pure, or that solid. With no Hubbard U, rev-vdW-DF2 forms CoO from its elements with a static energy of -1.58 eV, 32% less in size than r²SCAN+rVV10's -2.33, so it may miss an oxide. The precursor's carbon has no sink in the model's main runs, so any that stays shuts the face, and limits the growth by assumption. A lack of deposition by the precursor alone, or a window's upper end, is therefore no sign that it's stable. In the other limit, if its carbon can also become graphite with no barrier, which may be too easy, the precursor alone first goes on depositing at 150 °C in rev-vdW-DF2. Only bare C atoms and chains become graphite, so any other fragments can jam the face, and delay that by over 100 K. Each functional takes free Co(acac)2 at its own lowest spin, with 1 unpaired electron in rev-vdW-DF2, but 3 in r²SCAN+rVV10. On the face they all began from rev-vdW-DF2's spin, so one that favours another may bind it too weakly, by up to several tenths of an eV. Up to 400 °C the film is etched as CoI2 in only some functionals (350 to 400 °C in r²SCAN+rVV10; 250 to 400 °C in RPBE), so that may be their error. Near or below the simulated amounts of C*, DFT's layers rebuild the face or react, so their saturation is unsure, and a real face may go on reacting.", "rev-vdW-DF2": 125.0, "r²SCAN+rVV10": 25.0, "optB88-vdW": 175.0, "RPBE": 0.0}, {"member": "Co(acac)3", "note": "With shared crowding, 0 K. The precursor's own deposition leaves 0 K of rev-vdW-DF2's window if its carbon can also become graphite with no barrier. At 350 °C rev-vdW-DF2 favours solid C after Co(acac)3, by 0.74 eV an atom; and C after HI, by 0.73 eV an atom. The model keeps such atoms on top, for another dose to remove, so a real film may be less pure, or that solid. With no Hubbard U, rev-vdW-DF2 forms CoO from its elements with a static energy of -1.58 eV, 32% less in size than r²SCAN+rVV10's -2.33, so it may miss an oxide. As the precursor lands, a ligand already lets go of much of its hold on the metal, so its binding includes that, and its first barriers aren't those of the whole molecule. Whether a search finds such a form is partly chance, and can make similar precursors' binding differ by over 2 eV. The precursor's carbon has no sink in the model's main runs, so any that stays shuts the face, and limits the growth by assumption. A lack of deposition by the precursor alone, or a window's upper end, is therefore no sign that it's stable. In the other limit, if its carbon can also become graphite with no barrier, which may be too easy, the precursor alone first goes on depositing at 175 °C in rev-vdW-DF2. Only bare C atoms and chains become graphite, so any other fragments can jam the face, and delay that by over 100 K. At 250 °C in r²SCAN+rVV10 the cycles don't settle, but swing, and their mean is given. Such swings need the model's uniform layer, and may not be real. Up to 400 °C the film is etched as CoI2 in only some functionals (350 to 400 °C in r²SCAN+rVV10; 250 to 400 °C in RPBE), so that may be their error. Near or below the simulated amounts of C*, DFT's layers rebuild the face or react, so their saturation is unsure, and a real face may go on reacting.", "rev-vdW-DF2": 125.0, "r²SCAN+rVV10": 0.0, "optB88-vdW": 175.0, "RPBE": 0.0}, {"member": "Co(iPr-amd)2", "note": "With shared crowding, 0 K. The precursor's own deposition leaves 125 K of rev-vdW-DF2's window if its carbon can also become graphite with no barrier. At 325 °C rev-vdW-DF2 favours solid C after Co(iPr-amd)2, by 0.70 eV an atom; and C after HI, by 0.58 eV an atom. The model keeps such atoms on top, for another dose to remove, so a real film may be less pure, or that solid. As the precursor lands, a ligand already lets go of much of its hold on the metal, so its binding includes that, and its first barriers aren't those of the whole molecule. Whether a search finds such a form is partly chance, and can make similar precursors' binding differ by over 2 eV. The precursor's carbon has no sink in the model's main runs, so any that stays shuts the face, and limits the growth by assumption. A lack of deposition by the precursor alone, or a window's upper end, is therefore no sign that it's stable. Only bare C atoms and chains become graphite, so any other fragments can jam the face, and delay that by over 100 K. Each functional takes free Co(iPr-amd)2 at its own lowest spin, with 1 unpaired electron in rev-vdW-DF2, but 3 in r²SCAN+rVV10 and 3 in RPBE. On the face they all began from rev-vdW-DF2's spin, so one that favours another may bind it too weakly, by up to several tenths of an eV. Up to 400 °C the film is etched as CoI2 in only some functionals (350 to 400 °C in r²SCAN+rVV10; 250 to 400 °C in RPBE), so that may be their error. Near or below the simulated amounts of C*, DFT's layers rebuild the face or react, so their saturation is unsure, and a real face may go on reacting.", "rev-vdW-DF2": 175.0, "r²SCAN+rVV10": 50.0, "optB88-vdW": 175.0, "RPBE": 0.0}, {"member": "Co(tmeda)Cl2", "note": "With shared crowding, 0 K. The precursor's carbon has no sink in the model's main runs, so any that stays shuts the face, and limits the growth by assumption. A lack of deposition by the precursor alone, or a window's upper end, is therefore no sign that it's stable. In the other limit, if its carbon can also become graphite with no barrier, which may be too easy, the precursor alone still stops up to 650 °C in rev-vdW-DF2. Other residues, or fragments that don't reach bare C, can still shut the face, so that is no sign of stability either.", "rev-vdW-DF2": 250.0, "r²SCAN+rVV10": 125.0, "RPBE": 0.0}, {"member": "Co2(CO)8", "note": "With no Hubbard U, rev-vdW-DF2 forms CoO from its elements with a static energy of -1.58 eV, 32% less in size than r²SCAN+rVV10's -2.33, so it may miss an oxide. The precursor's carbon has no sink in the model's main runs, so any that stays shuts the face, and limits the growth by assumption. A lack of deposition by the precursor alone, or a window's upper end, is therefore no sign that it's stable. In the other limit, if its carbon can also become graphite with no barrier, which may be too easy, the precursor alone first goes on depositing at 50 °C in rev-vdW-DF2. Only bare C atoms and chains become graphite, so any other fragments can jam the face, and delay that by over 100 K.", "rev-vdW-DF2": 0.0, "r²SCAN+rVV10": 0.0, "optB88-vdW": 0.0, "RPBE": 0.0}, {"member": "CoCl2", "note": "For this halide the functionals may err downhill. rev-vdW-DF2's enthalpy of 1/2 [CoCl2]2(g) → Co(s) + Cl2(g) at 25 °C is 0.99 eV, 40% under ωB97M-V's 1.66 (which uses the metal's measured sublimation), and optB88-vdW's is near it. So their growth, above all by the precursor alone, may be false or begin too cold. The model doesn't let it, so any growth there may be false.", "r²SCAN+rVV10": 325.0}, {"member": "CoCp(CO)2", "note": "With shared crowding, 125 K. The precursor's own deposition leaves 0 K of rev-vdW-DF2's window if its carbon can also become graphite with no barrier. The model keeps such atoms on top, for another dose to remove, so a real film may be less pure, or that solid. With no Hubbard U, rev-vdW-DF2 forms CoO from its elements with a static energy of -1.58 eV, 32% less in size than r²SCAN+rVV10's -2.33, so it may miss an oxide. The precursor's carbon has no sink in the model's main runs, so any that stays shuts the face, and limits the growth by assumption. A lack of deposition by the precursor alone, or a window's upper end, is therefore no sign that it's stable. Only bare C atoms and chains become graphite, so any other fragments can jam the face, and delay that by over 100 K. Near or below the simulated amounts of C*, DFT's layers rebuild the face or react, so their saturation is unsure, and a real face may go on reacting.", "rev-vdW-DF2": 100.0, "r²SCAN+rVV10": 125.0, "optB88-vdW": 100.0, "RPBE": 0.0}, {"member": "CoCp2", "note": "With shared crowding, 75 K. The precursor's own deposition leaves 0 K of rev-vdW-DF2's window if its carbon can also become graphite with no barrier. The model keeps such atoms on top, for another dose to remove, so a real film may be less pure, or that solid. The precursor's carbon has no sink in the model's main runs, so any that stays shuts the face, and limits the growth by assumption. A lack of deposition by the precursor alone, or a window's upper end, is therefore no sign that it's stable. In the other limit, if its carbon can also become graphite with no barrier, which may be too easy, the precursor alone first goes on depositing at 200 °C in rev-vdW-DF2. Only bare C atoms and chains become graphite, so any other fragments can jam the face, and delay that by over 100 K. Up to 400 °C the film is etched as CoI2 in only some functionals (350 to 400 °C in r²SCAN+rVV10; 250 to 400 °C in RPBE), so that may be their error. Near or below the simulated amounts of C*, DFT's layers rebuild the face or react, so their saturation is unsure, and a real face may go on reacting.", "rev-vdW-DF2": 100.0, "r²SCAN+rVV10": 125.0, "optB88-vdW": 75.0, "RPBE": 0.0}, {"member": "CoH(PF3)4", "note": "Growth counts as self-limited at 500 to 525 °C in rev-vdW-DF2, though it's unlimited at a lower temperature. Only thresholds tell the two apart, so it may still rise in step with the dose. Up to 400 °C the film is etched as CoI2 in only some functionals (350 to 400 °C in r²SCAN+rVV10; 250 to 400 °C in RPBE), so that may be their error.", "rev-vdW-DF2": 0.0, "r²SCAN+rVV10": 0.0, "optB88-vdW": 0.0, "RPBE": 0.0}]}]}